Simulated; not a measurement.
{"title": "Diffusion of S through Mo, as an interstitial", "series": ["Light impurities in Mo, between the sites", "S in elemental metals, between the sites"], "method": "Plane-wave PAW DFT in VASP 6.6.1, in a neutral periodic cell of the ideal crystal, of fixed size, with no spin–orbit coupling. The supercells have no spin, though PBEsol tested the guest's main structures for a moment. The learned potentials PET-OMat-S 1.0 and PET-MAD-S 1.6 proposed structures and shaped the optimiser's steps, and give none of the values. r²SCAN relaxed them with quicker settings: a coarse 2×2×2 k-mesh, a smearing of 0.2 eV, a cutoff of 400 eV, and softer PAW datasets, some with fewer semicore shells. Those also gave the guest's force constants, by central differences with the host held still. Its final energies are single points at 500 eV, with the recommended or harder datasets, on a 5×5×5 mesh in the coarse mesh's density (Harris's energy), extrapolated from a smearing of 0.1 eV to none. For those each structure was given any symmetry that it had within 0.1 Å, and stretched to those datasets' lattice, which was relaxed at 800 eV. r²SCAN+rVV10, PBEsol and RPBE gave single points at those structures on the coarse mesh, stretched to each one's own lattice (for r²SCAN+rVV10 only to first order, by the pressure), and take r²SCAN's correction for the mesh and its force constants. Each relaxed its own gases and elements.", "search": "Between them the potentials found 2 forms and tried 26 paths. r²SCAN's runs on those that could matter numbered 2 for single points, 1 for relaxations and 1 for searches for saddles. Each new saddle that converged was followed down to its ends. Twenty random cases were searched again, harder and from another seed but with the same potentials. They gave no path that was over 0.02 eV (1%) lower. The guest may push out a host atom that stays near, but the crystal has no other defect. In a real film, grain boundaries are often much faster than the lattice.", "definitions": "A migration barrier is the highest saddle of the lowest path found on which the guest can travel without end in those directions, over its lowest form. Directions are on the conventional cell's three axes. The diffusivity is a lone interstitial's, from harmonic transition-state theory for each hop found, summed over the crystal's network of them. It counts only the guest's own vibrations, and leaves out the host's, tunnelling, recrossing, expansion, melting and changes of phase. The theory fails where a barrier is under a few kT, and an error of 0.1 eV is 0.75 decades at 400 °C. The activation energy and D₀ are those of the tangent to ln D against 1/kT. The permeability is the interstitials' steady flux times a film's thickness, with 1 bar of each named gas on one side and no guest on the other. It assumes a dilute solution, surfaces in equilibrium with the gases, and that no compound of the guest forms, so under a reactive gas it's only a coefficient, to be scaled down to the guest's real activity. A relaxation volume is the defect's swelling of the crystal at a fixed shape: the rise in the cell's pressure times its volume, over the bulk modulus for an even scaling of the perfect crystal. A free crystal's can differ much where the crystal is anisotropic or its atoms shift under pressure, and a small one even in sign. The strain energy is roughly what the even swelling would release, and hasn't been taken off.", "known_errors": "We found no sound measurement for this sort of guest and host, so these values are unchecked. In tests, a still finer mesh moved barriers by up to 0.04 eV (3%) in eight cases, harder datasets at 600 eV by up to 0.01 eV (1%) in six, and a self-consistent density by as much in five. The fine mesh's own correction can be 0.2 eV (about 10%), so the path that the coarse one chose may not be quite the lowest. The cell's size wasn't tested. Relaxation volumes come from the coarse mesh, and were up to 12% off for five interstitials, and probably about 20% for copper's vacancy, though one doubtful test gave 50%. A hop that seemed to lie well under the highest had only one single point, which can miss its top.", "host": {"name": "Mo", "structure": "body-centred cubic", "space_group": "Im-3m (229)", "r²SCAN lattice constants, Å": [3.156, 3.156, 3.156], "r²SCAN bulk modulus, under a uniform stretch with no relaxation, GPa": 270, "supercell": "108 sites, about 13 Å or more from their images"}, "traps": "In r²SCAN, a vacancy binds this guest by 5.64 eV. With vacancies in equilibrium, r²SCAN has only about 10^-21 of the guests as interstitials at 400 °C. So a measured diffusivity would be that much lower, unless the guest moves faster with vacancies, which wasn't calculated. Such traps lower the effective diffusivity, but not the steady permeation by interstitials.", "values": {"migration barrier in all three dimensions, eV": {"static": {"r²SCAN": 0.26, "r²SCAN+rVV10": 0.26, "PBEsol": 0.25, "RPBE": 0.23}, "with zero-point energies": {"r²SCAN": 0.24, "r²SCAN+rVV10": 0.24, "PBEsol": 0.23, "RPBE": 0.21}}, "agreement": "r²SCAN, r²SCAN+rVV10, PBEsol and RPBE put the lowest static barrier from 0.23 to 0.26 eV, a spread of 12% of r²SCAN's value.", "diffusivity": {"log₁₀ D, with D in m²/s": {"100 °C": {"r²SCAN": -10.9, "r²SCAN+rVV10": -10.9, "PBEsol": -10.7, "RPBE": -10.4}, "400 °C": {"r²SCAN": -9.3, "r²SCAN+rVV10": -9.4, "PBEsol": -9.2, "RPBE": -9.1}, "800 °C": {"r²SCAN": -8.6, "r²SCAN+rVV10": -8.6, "PBEsol": -8.5, "RPBE": -8.5}}, "activation energy at 400 °C, eV": {"r²SCAN": 0.26, "r²SCAN+rVV10": 0.26, "PBEsol": 0.24, "RPBE": 0.22}, "log₁₀ D₀ at 400 °C, with D₀ in m²/s": {"r²SCAN": -7.4, "r²SCAN+rVV10": -7.4, "PBEsol": -7.4, "RPBE": -7.4}}, "log₁₀ of the permeability, in atoms m⁻¹ s⁻¹": {"under S₂": {"100 °C": {"r²SCAN": -32.7, "r²SCAN+rVV10": -31.4, "PBEsol": -26.5, "RPBE": -33.0}, "400 °C": {"r²SCAN": -10.7, "r²SCAN+rVV10": -10.0, "PBEsol": -7.3, "RPBE": -10.9}, "800 °C": {"r²SCAN": -0.5, "r²SCAN+rVV10": 0.0, "PBEsol": 1.6, "RPBE": -0.6}}, "under H₂S and H₂": {"100 °C": {"r²SCAN": -40.6, "r²SCAN+rVV10": -39.3, "PBEsol": -36.4, "RPBE": -40.4}, "400 °C": {"r²SCAN": -14.1, "r²SCAN+rVV10": -13.3, "PBEsol": -11.8, "RPBE": -14.0}, "800 °C": {"r²SCAN": -1.7, "r²SCAN+rVV10": -1.2, "PBEsol": -0.2, "RPBE": -1.6}}}}, "the lowest form, in r²SCAN": {"form": "The guest lies 1.58 Å from the nearest site, which is one of Mo.", "guest's nearest atoms' distances, Å": {"Mo": [2.14, 2.14, 2.29, 2.29, 2.29, 2.29]}, "guest's Bader charge, e": -1.2, "guest's Bader volume, Å³": 13.0, "quanta of the guest's vibrations, meV": [46, 46, 73], "relaxation volume, Å³": 18.4, "strain energy of the fixed cell, eV": 0.17, "atoms around the guest (x y z from it, Å)": "Mo 0.00 0.00 -2.14; Mo 0.00 0.00 2.14; Mo 1.62 -1.62 0.00; Mo -1.62 1.62 0.00; Mo -1.62 -1.62 0.00; Mo 1.62 1.62 0.00; Mo 0.00 3.17 1.62; Mo 3.17 0.00 1.62"}, "the highest saddle for travel in all three dimensions, in r²SCAN": {"on a hop in which": "the guest moves 0.73 Å", "form": "The guest lies 1.73 Å from the nearest site, which is one of Mo.", "guest's nearest atoms' distances, Å": {"Mo": [2.17, 2.17, 2.18, 2.18, 2.73, 2.73]}, "guest's Bader charge, e": -1.12, "guest's Bader volume, Å³": 13.4, "quanta of the guest's vibrations across the path, meV": [59, 64], "relaxation volume, Å³": 18.7, "strain energy of the fixed cell, eV": 0.17, "atoms around the guest (x y z from it, Å)": "Mo 0.82 0.00 -2.01; Mo 0.82 0.00 2.01; Mo -0.98 1.95 0.00; Mo -0.98 -1.95 0.00; Mo 2.23 -1.58 0.00; Mo 2.23 1.58 0.00; Mo -2.40 0.00 -1.58; Mo -2.40 0.00 1.58"}, "path": {"about": "These hops can be repeated without end, with any steps between forms that differ by under 0.35 Å, which are taken to have no barrier and aren't listed. Energies here are r²SCAN's with the quicker settings, which can be 0.1 eV or more off, over form A, which is the lowest. A form with no energy wasn't fully relaxed in DFT, and its shape may be a learned potential's.", "forms": {"A": {"energy, eV": 0.0, "form": "The guest lies 1.58 Å from the nearest site, which is one of Mo.", "guest's nearest atoms' distances, Å": {"Mo": [2.14, 2.14, 2.29, 2.29, 2.29, 2.29]}}, "B": {"energy, eV": null, "form": "The guest lies 1.74 Å from the nearest site, which is one of Mo.", "guest's nearest atoms' distances, Å": {"Mo": [2.17, 2.17, 2.18, 2.18, 2.75, 2.75]}}}, "hops": [{"from": "A", "to": "B", "in which": "the guest moves 0.73 Å", "top, eV": 0.35}, {"from": "B", "to": "A", "in which": "the guest moves 0.73 Å", "top, eV": 0.35}]}, "notes_on_the_results": {"doubts": ["With the quicker settings, which chose the path, r²SCAN's barrier was 0.35 eV."]}, "run_times": ["a perfect crystal, relaxed in r²SCAN in VASP, 3 runs (1 atoms): 62 to 124 s each on 32 vCPUs (AMD EPYC).", "a perfect crystal, relaxed in PBEsol in VASP, 2 runs (1 atoms): 40 to 48 s each on 32 vCPUs (AMD EPYC).", "a perfect crystal, relaxed in RPBE in VASP, 2 runs (1 atoms): 36 to 49 s each on 32 vCPUs (AMD EPYC).", "a perfect crystal, relaxed in r²SCAN+rVV10 in VASP, 2 runs (1 atoms): 50 to 160 s each on 32 vCPUs (AMD EPYC).", "a reference gas, relaxed in r²SCAN in VASP, with its vibrations, 3 runs (2 to 3 atoms): 197 to 384 s each on 16 vCPUs (AMD EPYC).", "a reference gas, relaxed in PBEsol in VASP, with its vibrations, 3 runs (2 to 3 atoms): 159 to 232 s each on 16 vCPUs (AMD EPYC).", "a reference gas, relaxed in RPBE in VASP, with its vibrations, 3 runs (2 to 3 atoms): 90 to 222 s each on 16 vCPUs (AMD EPYC, Intel Xeon).", "a reference gas, relaxed in r²SCAN+rVV10 in VASP, with its vibrations, 3 runs (2 to 3 atoms): 550 to 1,131 s each on 16 vCPUs (AMD EPYC, Intel Xeon).", "single points in r²SCAN and r²SCAN+rVV10 in VASP, with Bader charges by critic2, and r²SCAN's levels on the fine mesh, 3 runs (108 to 109 atoms): 5,588 to 15,631 s each on 32 vCPUs (AMD EPYC).", "a PBEsol single point in VASP, on the coarse mesh, 3 runs (108 to 109 atoms): 1,063 to 1,234 s each on 16 vCPUs (AMD EPYC).", "a RPBE single point in VASP, on the coarse mesh, 3 runs (108 to 109 atoms): 1,213 to 2,171 s each on 16 vCPUs (AMD EPYC).", "a search for forms and paths with the learned potential PET-OMat-S 1.0, which only proposes structures (109 atoms): 271 s on 8 vCPUs (AMD EPYC).", "a search for forms and paths with the learned potential PET-MAD-S 1.6, which only proposes structures (109 atoms): 421 s on 8 vCPUs (AMD EPYC).", "the choice of the next runs, with any further paths from the learned potential PET-OMat-S 1.0, 3 runs: 1 to 4 s each on 4 vCPUs (AMD EPYC, Intel Xeon).", "a r²SCAN single point in VASP, to screen a proposed structure, 2 runs (109 atoms): 1,124 to 1,151 s each on 16 vCPUs (Intel Xeon).", "a r²SCAN relaxation in VASP, with the guest's force constants (109 atoms): 3,434 s on 32 vCPUs (Intel Xeon).", "a r²SCAN search for a saddle in VASP, with the guest's force constants and a descent to its ends (109 atoms): 7,313 s on 32 vCPUs (Intel Xeon).", "PBEsol single points in VASP, with and without spin, 2 runs (109 atoms): 2,694 to 4,374 s each on 16 vCPUs (AMD EPYC)."]}